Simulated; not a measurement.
{"material": "I4/mmm Rb₂HgO₂(001) on P6₃mc CdS(10-10)", "family": "junctions of semiconductors and insulators", "design": {"substrate": "CdS", "film": "Rb2HgO2", "fit": 1}, "method": "One abrupt interface between two stoichiometric slabs in vacuum, at 0 K, with the film strained to the substrate. Indices are on the axes of each space group's standard setting. Each crystal was relaxed beforehand in r²SCAN+rVV10 in VASP. The learned potential PET-MAD ranked its faces and endings, and with D3 chose the arrangement, and but for magnetic metals and some other magnets set the film's thinning and inner displacements and each slab's far face, which DFT holds as they are. r²SCAN+rVV10 in our DFT code (PAW, 480 eV, dipole correction) relaxed up to 6 Å on each side of the interface, and the same atoms of each slab alone, for up to three pairs of endings. The values are those of the pair with the highest work of separation less the cost of its two cuts, which is the potential's less what the bare slabs gain in DFT. Band edges are those of the unstrained bulk crystals in HSE06, plus any spin–orbit shift from r²SCAN in VASP, lined up by the atoms' potentials in each slab's middle, and followed to the interface along any field there.", "check_against_measurements": {"summary": "The valence offsets were compared with published measurements on 103 pairs, whatever face was measured, and the conduction offsets on 40, many of them derived from measured gaps. They were 0.91 and 0.93 eV off (root mean square). Half of the valence offsets were within 0.38 eV, but 19 missed by over 1 eV, and the worst by 3.9 eV. Sorted afterwards, those with a face that is said to be made neutral by a partly filled plane, or with a warning of a field, did no better than predicting no change, and those with a gap of over 6 eV were about 1.2 eV off. The work and the dipole are unchecked. About a fifth of the library was added after this comparison: most of its magnets, ordered alloys and semimetals, every crystal of over 24 atoms, and those with Pr, Nd or a noble gas.", "properties": {"valence offset": {"bar": "missed, with a mean error in a change of 0.92 eV, against a bar of 0.35 and 1.76 for predicting no change", "least_change_taken_as_resolved": "0.95 eV"}, "conduction offset": {"bar": "missed, with a mean error in a change of 0.70 eV, against a bar of 0.35 and 1.42 for predicting no change", "least_change_taken_as_resolved": "0.95 eV"}}}, "known_limit": "Our DFT code often warns that a k-mesh, which is shifted off Γ, lacks the crystal's symmetry. For 107 bulk crystals with that warning, the HSE06 gaps were within 0.1 eV of VASP's. Its effect on the slabs is untested.", "warnings": ["Nothing tests how far the two crystals would react in time, or whether this interface could be grown. Other faces, endings or oxygen contents can give very different values."], "substrate": {"formula": "CdS", "space_group": "P6_3mc", "lattice_lengths_A": [4.149, 4.149, 6.761], "face": "(10-10)", "cells_in_the_ending": 1, "outer_planes_before_relaxing": "CdS, CdS at 1.2 Å", "on_the_relaxed_bare_face": "each element's outermost atom lies at a depth of 0.0 Å for S and 0.8 Å for Cd", "hse06_gap_eV": 2.19, "r2scan_rvv10_gap_without_spin_orbit_coupling_eV": 1.59, "spin_orbit_coupling_included": true, "bare_ionisation_energy_eV": 6.74, "bare_electron_affinity_eV": 4.55}, "film": {"formula": "Rb2HgO2", "space_group": "I4/mmm", "lattice_lengths_A": [4.087, 4.087, 14.263], "face": "(001)", "cells_in_the_ending": 1, "outer_planes_before_relaxing": "Rb, O at 0.4 Å, Hg at 2.4 Å", "on_the_relaxed_bare_face": "each element's outermost atom lies at a depth of 0.0 Å for Rb, 0.4 Å for O and 2.4 Å for Hg", "note": "The lattice lengths are the unstrained crystal's, and the bare levels the strained film's.", "hse06_gap_eV": 3.39, "r2scan_rvv10_gap_without_spin_orbit_coupling_eV": 2.46, "spin_orbit_coupling_included": true, "bare_ionisation_energy_eV": 3.7, "bare_electron_affinity_eV": 0.31}, "fit": "5 cells of Rb₂HgO₂(001) on 3 of CdS(10-10), with [010] along [1-210], in 84.2 Å² and 147 atoms; the film is strained by +1.5% and −0.8% in the plane and −0.1% along its normal", "values": {"valence_offset_eV": 0.08, "conduction_offset_eV": 1.28, "work_of_separation_J_per_m2": 0.46, "shortest_distance_across_A": 2.21, "interface_dipole_eV": -2.96, "alignment": "between types I and II, as the two valence edges are nearly level"}, "standard_errors": {}, "definitions": {"valence_offset_eV": "The film's valence edge less the substrate's.", "conduction_offset_eV": "The film's conduction edge less the substrate's.", "work_of_separation_J_per_m2": "The energy to part the interface into two relaxed slabs, with the film still strained.", "shortest_distance_across_A": "The shortest distance between an atom of the substrate and one of the film.", "interface_dipole_eV": "How far joining raises the film's levels against the substrate's, from where a common vacuum level puts them."}, "search": ["the learned potential PET-MAD, with D3's dispersion, relaxed 32 placings, and has a work of separation of 0.49 J/m² for this one", "CdS ends, before relaxing and in one cell of its face, in CdS, CdS at 1.2 Å", "Rb₂HgO₂ ends, before relaxing and in one cell of its face, in Rb, O at 0.4 Å, Hg at 2.4 Å"], "other_endings": [], "bonding": "shortest distance across 2.21 Å (O–Cd, the film's atom first); contacts within 1.17 times their covalent radii and 0.7 Å of both atoms' shortest: O–Cd 2.4 per nm² at 2.21–2.22 Å, Rb–S 9.5 per nm² at 3.28–3.79 Å, Rb–Cd 7.1 per nm² at 3.63–4.04 Å", "structure": {"cell_A": [[4.149, 0.0, 0.0], [0.0, 20.282, 0.0], [0.0, 0.0, 56.0]], "symbols": "Cd S Cd S Cd S Cd S Cd S Cd S Cd S Cd S Cd S Cd S Cd S Cd S Cd S Cd S Cd S Cd S Cd S Cd S Cd S Cd S Cd S Cd S Cd S Cd S Cd S Cd S Cd S Cd S Cd S Cd S Cd S Cd S Cd S Cd S Cd S Cd S Rb O Hg O Rb Rb O Hg O Rb Rb O Hg O Rb Rb O Hg O Rb Rb O Hg O Rb Rb O Hg O Rb Rb O Hg O Rb Rb O Hg O Rb Rb O Hg O Rb Rb O Hg O Rb Rb O Hg O Rb Rb O Hg O Rb Rb O Hg O Rb Rb O Hg O Rb Rb O Hg O Rb", "substrate_atoms": 72, "positions_from_the_learned_potential_A": [[2.08, 19.83, 8.36], [2.07, 4.02, 7.61], [0.0, 3.36, 8.85], [0.0, 0.77, 9.0], [0.0, 20.23, 11.42], [0.0, 4.18, 11.32], [2.07, 3.38, 12.54], [2.07, 0.84, 12.54], [2.07, 0.0, 14.94], [2.07, 4.22, 14.94], [0.0, 3.38, 16.14], [0.0, 0.84, 16.14], [4.15, 0.0, 18.53], [4.15, 4.22, 18.53], [2.07, 3.38, 19.73], [2.07, 0.84, 19.73], [2.07, 0.0, 22.12], [2.07, 4.22, 22.12], [0.0, 3.38, 23.22], [0.0, 0.85, 23.26], [4.15, 20.17, 25.58], [0.0, 4.23, 25.65], [2.08, 2.96, 26.04], [2.07, 0.68, 26.8], [2.08, 6.3, 8.36], [2.07, 10.78, 7.61], [0.0, 10.13, 8.85], [0.0, 7.54, 9.0], [0.0, 6.71, 11.42], [0.0, 10.94, 11.32], [2.07, 10.14, 12.54], [2.07, 7.6, 12.54], [2.07, 6.76, 14.94], [2.07, 10.98, 14.94], [0.0, 10.14, 16.14], [0.0, 7.6, 16.14], [4.15, 6.76, 18.53], [4.15, 10.98, 18.53], [2.07, 10.14, 19.73], [2.07, 7.6, 19.73], [2.07, 6.76, 22.12], [2.07, 10.98, 22.12], [4.15, 10.27, 23.44], [4.15, 7.7, 23.17], [0.0, 6.87, 25.5], [4.15, 10.89, 25.93], [2.07, 9.76, 27.05], [2.08, 7.29, 26.78], [2.08, 13.07, 8.36], [2.07, 17.54, 7.61], [0.0, 16.89, 8.85], [0.0, 14.3, 9.0], [0.0, 13.47, 11.42], [0.0, 17.7, 11.32], [2.07, 16.9, 12.54], [2.07, 14.36, 12.54], [2.07, 13.52, 14.94], [2.07, 17.74, 14.94], [0.0, 16.9, 16.14], [0.0, 14.36, 16.14], [4.15, 13.52, 18.53], [4.15, 17.74, 18.53], [2.07, 16.9, 19.73], [2.07, 14.36, 19.73], [2.07, 13.52, 22.12], [2.07, 17.74, 22.12], [0.0, 16.89, 23.38], [4.15, 14.34, 23.31], [0.0, 13.56, 25.72], [0.0, 17.65, 25.85], [2.08, 16.85, 27.1], [2.07, 14.32, 26.92], [4.14, 19.5, 48.39], [2.07, 1.25, 47.92], [2.06, 1.25, 45.95], [2.06, 17.47, 43.98], [4.14, 19.5, 43.58], [2.06, 1.25, 41.22], [4.14, 19.5, 40.82], [4.14, 19.5, 38.84], [4.14, 19.5, 36.85], [2.06, 1.25, 36.45], [4.14, 19.5, 34.09], [2.06, 1.2, 33.84], [2.06, 1.24, 31.87], [2.08, 17.47, 29.25], [0.0, 19.7, 29.16], [4.14, 15.45, 48.39], [2.07, 17.48, 47.92], [2.06, 17.48, 45.95], [2.06, 13.42, 43.98], [4.14, 15.44, 43.58], [2.06, 17.47, 41.22], [4.14, 15.44, 40.82], [4.14, 15.44, 38.84], [4.14, 15.44, 36.85], [2.06, 17.47, 36.45], [4.14, 15.44, 34.09], [2.06, 17.45, 33.22], [2.07, 17.45, 31.26], [2.08, 13.53, 30.03], [4.15, 15.26, 29.36], [4.14, 11.39, 48.39], [2.07, 13.42, 47.92], [2.06, 13.42, 45.95], [2.06, 9.36, 43.98], [4.14, 11.39, 43.58], [2.06, 13.42, 41.22], [4.14, 11.39, 40.82], [4.14, 11.39, 38.84], [4.14, 11.39, 36.85], [2.06, 13.42, 36.45], [4.14, 11.39, 34.09], [2.06, 13.41, 33.92], [2.07, 13.43, 31.96], [2.08, 9.78, 29.28], [4.15, 11.86, 29.12], [4.14, 7.33, 48.39], [2.07, 9.36, 47.92], [2.06, 9.36, 45.95], [2.06, 5.3, 43.98], [4.14, 7.33, 43.58], [2.06, 9.36, 41.22], [4.14, 7.33, 40.82], [4.14, 7.33, 38.84], [4.14, 7.33, 36.85], [2.06, 9.36, 36.45], [4.14, 7.33, 34.09], [2.06, 9.41, 33.23], [2.07, 9.61, 31.27], [2.08, 5.22, 29.87], [0.01, 7.15, 29.3], [4.14, 3.28, 48.39], [2.07, 5.31, 47.92], [2.06, 5.31, 45.95], [2.06, 1.25, 43.98], [4.14, 3.28, 43.58], [2.06, 5.3, 41.22], [4.14, 3.28, 40.82], [4.14, 3.28, 38.84], [4.14, 3.28, 36.85], [2.06, 5.3, 36.45], [4.14, 3.28, 34.09], [2.06, 5.34, 33.79], [2.07, 5.26, 31.82], [2.08, 1.27, 29.93], [0.0, 3.22, 29.28]], "relaxed_positions_A": [[2.08, 19.83, 8.36], [2.07, 4.02, 7.61], [0.0, 3.36, 8.85], [0.0, 0.77, 9.0], [0.0, 20.23, 11.42], [0.0, 4.18, 11.32], [2.07, 3.38, 12.54], [2.07, 0.84, 12.54], [2.07, 0.0, 14.94], [2.07, 4.22, 14.94], [0.0, 3.38, 16.14], [0.0, 0.84, 16.14], [4.15, 0.0, 18.53], [4.15, 4.22, 18.53], [2.07, 3.38, 19.73], [2.07, 0.84, 19.73], [2.07, 0.0, 22.12], [2.07, 4.22, 22.12], [-0.0, 3.38, 23.23], [-0.0, 0.86, 23.25], [4.15, 20.16, 25.58], [0.0, 4.24, 25.64], [2.08, 2.97, 26.05], [2.07, 0.69, 26.79], [2.08, 6.3, 8.36], [2.07, 10.78, 7.61], [0.0, 10.13, 8.85], [0.0, 7.54, 9.0], [0.0, 6.71, 11.42], [0.0, 10.94, 11.32], [2.07, 10.14, 12.54], [2.07, 7.6, 12.54], [2.07, 6.76, 14.94], [2.07, 10.98, 14.94], [0.0, 10.14, 16.14], [0.0, 7.6, 16.14], [4.15, 6.76, 18.53], [4.15, 10.98, 18.53], [2.07, 10.14, 19.73], [2.07, 7.6, 19.73], [2.07, 6.76, 22.12], [2.07, 10.98, 22.12], [4.15, 10.26, 23.44], [4.15, 7.7, 23.16], [0.0, 6.88, 25.51], [4.15, 10.89, 25.93], [2.07, 9.77, 27.08], [2.08, 7.29, 26.79], [2.08, 13.07, 8.36], [2.07, 17.54, 7.61], [0.0, 16.89, 8.85], [0.0, 14.3, 9.0], [0.0, 13.47, 11.42], [0.0, 17.7, 11.32], [2.07, 16.9, 12.54], [2.07, 14.36, 12.54], [2.07, 13.52, 14.94], [2.07, 17.74, 14.94], [0.0, 16.9, 16.14], [0.0, 14.36, 16.14], [4.15, 13.52, 18.53], [4.15, 17.74, 18.53], [2.07, 16.9, 19.73], [2.07, 14.36, 19.73], [2.07, 13.52, 22.12], [2.07, 17.74, 22.12], [-0.0, 16.88, 23.38], [4.15, 14.34, 23.3], [-0.0, 13.54, 25.72], [-0.0, 17.66, 25.84], [2.07, 16.86, 27.12], [2.07, 14.31, 26.91], [4.14, 19.51, 48.38], [2.07, 1.26, 47.91], [2.07, 1.25, 45.94], [2.06, 17.48, 43.97], [4.14, 19.51, 43.57], [2.06, 1.25, 41.21], [4.14, 19.51, 40.81], [4.14, 19.51, 38.83], [4.14, 19.51, 36.84], [2.06, 1.25, 36.44], [4.14, 19.51, 34.09], [2.06, 1.2, 33.84], [2.07, 1.25, 31.88], [2.08, 17.49, 29.25], [-0.0, 19.71, 29.18], [4.14, 15.45, 48.38], [2.07, 17.48, 47.91], [2.07, 17.48, 45.94], [2.06, 13.42, 43.97], [4.14, 15.45, 43.57], [2.06, 17.48, 41.21], [4.14, 15.45, 40.81], [4.14, 15.45, 38.83], [4.14, 15.45, 36.84], [2.06, 17.48, 36.44], [4.14, 15.45, 34.09], [2.06, 17.44, 33.22], [2.07, 17.44, 31.26], [2.08, 13.53, 30.04], [4.15, 15.26, 29.38], [4.14, 11.4, 48.38], [2.07, 13.43, 47.91], [2.07, 13.42, 45.94], [2.06, 9.36, 43.97], [4.14, 11.39, 43.57], [2.06, 13.42, 41.21], [4.14, 11.39, 40.81], [4.14, 11.39, 38.83], [4.14, 11.39, 36.84], [2.06, 13.42, 36.44], [4.14, 11.39, 34.09], [2.06, 13.41, 33.92], [2.07, 13.44, 31.96], [2.08, 9.78, 29.29], [4.15, 11.86, 29.14], [4.14, 7.34, 48.38], [2.07, 9.37, 47.91], [2.07, 9.37, 45.94], [2.06, 5.31, 43.97], [4.14, 7.34, 43.57], [2.06, 9.36, 41.21], [4.14, 7.34, 40.81], [4.14, 7.34, 38.83], [4.14, 7.34, 36.84], [2.06, 9.36, 36.44], [4.14, 7.34, 34.09], [2.06, 9.42, 33.25], [2.07, 9.61, 31.29], [2.08, 5.22, 29.88], [0.0, 7.15, 29.33], [4.14, 3.28, 48.38], [2.07, 5.31, 47.91], [2.07, 5.31, 45.94], [2.06, 1.25, 43.97], [4.14, 3.28, 43.57], [2.06, 5.31, 41.21], [4.14, 3.28, 40.81], [4.14, 3.28, 38.83], [4.14, 3.28, 36.84], [2.06, 5.31, 36.44], [4.14, 3.28, 34.09], [2.06, 5.34, 33.8], [2.07, 5.26, 31.83], [2.08, 1.28, 29.94], [0.0, 3.23, 29.29]], "largest_force_eV_per_A": 0.029}, "run_times": ["structure search with the learned potential PET-MAD and D3 (147 atoms): 293 s on 16 vCPUs (Intel Xeon).", "r²SCAN+rVV10 potentials and edges of a bulk crystal in our DFT code, 2 runs (4 to 5 atoms): 5 s each on 16 vCPUs (AMD EPYC, Intel Xeon).", "HSE06 band edges of a bulk crystal in our DFT code, 2 runs (4 to 5 atoms): 8 to 23 s each on 16 vCPUs (AMD EPYC, Intel Xeon).", "r²SCAN+rVV10 relaxation of a slab in our DFT code, 3 runs (72 to 147 atoms): 50 to 371 s each on 16 vCPUs (AMD EPYC).", "r²SCAN+rVV10 single point of a slab in our DFT code, 3 runs (72 to 147 atoms): 65 to 261 s each on 16 vCPUs (AMD EPYC)."]}